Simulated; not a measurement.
{"series": "Single impacts of Ar on fluorinated monoclinic HfO₂(-111), with 18.3 F per nm², along the normal, aimed at a point 0.1 Å from the highest atom, which is F", "what_changes": "the impact's energy", "about": "These values are gathered from the members' own records, and the series may have further members that aren't given here. A pair of members is compared in the methods that have both. The methods disagree on it if two put it in opposite orders, each by more than any stated margin, and it's otherwise too close to tell if one is within that margin. Signs are counted likewise. A percentage is null where the mean size is within the margin. Agreement between methods doesn't show that they're right.", "quantities": [{"quantity": "the share of its energy that the projectile takes away, in %", "methods_and_checks": ["Each value is from one trajectory of a neutral atom into a slab at rest, by Born–Oppenheimer dynamics in VASP in the functional that is named. It hasn't been checked against measurements. The periodic cells are small, which can change what leaves and the damage. Such cells were tested against much larger ones with Ar, on a learned potential. Where either cell lost an atom off its top, both lost as many in about 70%. The counts of broken bonds differed by 28% of their mean. Bonds are judged by distance."], "members": [{"member": "15 eV", "note": "In r²SCAN: The Ar is reflected, and keeps 0.50 eV (3.4% of its energy). Nothing else leaves within 177 fs. Once relaxed, atoms of the slab that have moved by over 1 Å: 2 F (the deepest began 0.7 Å beneath the host's top), of which 1 took a like atom's place. The furthest move is 2.65 Å. Bonds between its remaining atoms that are broken: 4 Hf–F and 1 Hf–O. New ones: 4 Hf–F and 1 Hf–O (2.18 to 2.41 Å). Its own record lists a doubt.", "r²SCAN": 3.4}, {"member": "25 eV", "note": "In r²SCAN: The Ar is reflected, and keeps 0.34 eV (1.4% of its energy). Nothing else leaves within 393 fs. Once relaxed, atoms of the slab that have moved by over 1 Å: 1 Hf and 5 F (the deepest began 0.3 Å beneath the host's top), of which 2 took a like atom's place. The furthest move is 3.08 Å. Bonds between its remaining atoms that are broken: 8 Hf–F and 3 Hf–O. New ones: 5 Hf–F (1.91 to 2.71 Å). Its own record lists a doubt.", "r²SCAN": 1.4, "PBEsol": 2.5}, {"member": "35 eV", "note": "In r²SCAN: The Ar is reflected, and keeps 0.22 eV (0.6% of its energy). Knocked off the top: F. Once relaxed, atoms of the slab that have moved by over 1 Å: 1 O and 6 F (the deepest began 1.7 Å beneath the host's top), of which 1 took a like atom's place. The furthest move is 2.60 Å. Bonds between its remaining atoms that are broken: 4 Hf–F and 3 Hf–O. New ones: 5 Hf–F and 1 Hf–O (2.09 to 2.36 Å). Its own record lists a doubt.", "r²SCAN": 0.6}, {"member": "50 eV", "note": "In r²SCAN: The Ar is reflected, and keeps 0.17 eV (0.3% of its energy). Knocked off the top: F. Once relaxed, atoms of the slab that have moved by over 1 Å: 1 O and 6 F (the deepest began 1.7 Å beneath the host's top), of which 1 took a like atom's place. The furthest move is 2.60 Å. Bonds between its remaining atoms that are broken: 5 Hf–F and 2 Hf–O. New ones: 7 Hf–F and 1 Hf–O (2.09 to 2.86 Å).", "r²SCAN": 0.3}, {"member": "75 eV", "note": "In r²SCAN: The Ar is reflected, and keeps 0.19 eV (0.3% of its energy). Knocked off the top: F. Once relaxed, atoms of the slab that have moved by over 1 Å: 3 Hf, 1 O and 8 F (the deepest began 1.1 Å beneath the host's top), of which 2 took a like atom's place. The furthest move is 4.85 Å. Bonds between its remaining atoms that are broken: 14 Hf–F and 6 Hf–O. New ones: 7 Hf–F and 4 Hf–O (1.89 to 2.77 Å). Its own record lists a doubt.", "r²SCAN": 0.3, "PBEsol": 0.7}], "agreement": {"margin": 1.0, "PBEsol against r²SCAN": {"on_each_member's_sign": {"agree": 1, "disagree": 0, "too_close_to_tell": 1}, "on_each_pair's_order": {"agree": 1, "disagree": 0}, "mean_difference": 0.75, "mean_absolute_difference_as_percent_of_the_mean_size": null, "mean_absolute_difference_in_changes_between_members_as_percent_of_their_mean_size": 63.6}}}, {"quantity": "the projectile's greatest depth beneath the host's highest atom, in Å", "methods_and_checks": ["Each value is from one trajectory of a neutral atom into a slab at rest, by Born–Oppenheimer dynamics in VASP in the functional that is named. It hasn't been checked against measurements."], "members": [{"member": "15 eV", "note": "Its own record lists a doubt.", "r²SCAN": -2.89}, {"member": "25 eV", "note": "Its own record lists a doubt.", "r²SCAN": -2.68, "PBEsol": -2.68}, {"member": "35 eV", "note": "Its own record lists a doubt.", "r²SCAN": -2.52}, {"member": "50 eV", "r²SCAN": -2.34}, {"member": "75 eV", "note": "Its own record lists a doubt.", "r²SCAN": -2.11, "PBEsol": -2.15}], "agreement": {"margin": 0.1, "PBEsol against r²SCAN": {"on_each_member's_sign": {"agree": 2, "disagree": 0}, "on_each_pair's_order": {"agree": 1, "disagree": 0}, "mean_difference": -0.02, "mean_absolute_difference_as_percent_of_the_mean_size": 0.8, "mean_absolute_difference_in_changes_between_members_as_percent_of_their_mean_size": 7.0}}}, {"quantity": "the greatest kinetic energy of any of the slab's atoms, in eV", "methods_and_checks": ["Each value is from one trajectory of a neutral atom into a slab at rest, by Born–Oppenheimer dynamics in VASP in the functional that is named. It hasn't been checked against measurements."], "members": [{"member": "15 eV", "note": "Its own record lists a doubt.", "r²SCAN": 7.19}, {"member": "25 eV", "note": "Its own record lists a doubt.", "r²SCAN": 13.26, "PBEsol": 12.84}, {"member": "35 eV", "note": "Its own record lists a doubt.", "r²SCAN": 19.51}, {"member": "50 eV", "r²SCAN": 28.96}, {"member": "75 eV", "note": "Its own record lists a doubt.", "r²SCAN": 44.8, "PBEsol": 43.9}], "agreement": {"margin": 0.2, "PBEsol against r²SCAN": {"on_each_member's_sign": {"agree": 2, "disagree": 0}, "on_each_pair's_order": {"agree": 1, "disagree": 0}, "mean_difference": -0.66, "mean_absolute_difference_as_percent_of_the_mean_size": 2.3, "mean_absolute_difference_in_changes_between_members_as_percent_of_their_mean_size": 1.5}}}, {"quantity": "the potential energy at the step with the greatest force on the projectile, in eV", "methods_and_checks": ["Single points in VASP on structures from one r²SCAN trajectory for each member, counted from the slab at rest and the projectile far away. All the methods share those structures, and what an impact leaves is partly chance, so their agreement doesn't make a jump between members a trend. No such energy has been checked against a measurement."], "members": [{"member": "15 eV", "note": "Its own record lists a doubt.", "r²SCAN": 8.09, "r²SCAN+rVV10": 7.98, "PBEsol": 7.75, "RPBE": 8.54}, {"member": "25 eV", "note": "Its own record lists a doubt.", "r²SCAN": 12.07, "r²SCAN+rVV10": 11.96, "PBEsol": 11.57, "RPBE": 12.51}, {"member": "35 eV", "note": "Its own record lists a doubt.", "r²SCAN": 16.53, "r²SCAN+rVV10": 16.41, "PBEsol": 15.88, "RPBE": 16.96}, {"member": "50 eV", "r²SCAN": 22.82, "r²SCAN+rVV10": 22.67, "PBEsol": 21.91, "RPBE": 23.22}, {"member": "75 eV", "note": "Its own record lists a doubt.", "r²SCAN": 32.49, "r²SCAN+rVV10": 32.31, "PBEsol": 31.25, "RPBE": 32.91}], "agreement": {"margin": 0.2, "all methods": {"on_each_member's_sign": {"agree": 5, "disagree": 0}, "on_each_pair's_order": {"agree": 10, "disagree": 0}}, "r²SCAN+rVV10 against r²SCAN": {"on_each_member's_sign": {"agree": 5, "disagree": 0}, "on_each_pair's_order": {"agree": 10, "disagree": 0}, "mean_difference": -0.134, "mean_absolute_difference_as_percent_of_the_mean_size": 0.7, "mean_absolute_difference_in_changes_between_members_as_percent_of_their_mean_size": 0.3}, "PBEsol against r²SCAN": {"on_each_member's_sign": {"agree": 5, "disagree": 0}, "on_each_pair's_order": {"agree": 10, "disagree": 0}, "mean_difference": -0.728, "mean_absolute_difference_as_percent_of_the_mean_size": 4.0, "mean_absolute_difference_in_changes_between_members_as_percent_of_their_mean_size": 3.7}, "RPBE against r²SCAN": {"on_each_member's_sign": {"agree": 5, "disagree": 0}, "on_each_pair's_order": {"agree": 10, "disagree": 0}, "mean_difference": 0.428, "mean_absolute_difference_as_percent_of_the_mean_size": 2.3, "mean_absolute_difference_in_changes_between_members_as_percent_of_their_mean_size": 0.2}}}, {"quantity": "the lasting energy of the relaxed slab and of all that left it, in eV", "methods_and_checks": ["Single points in VASP on structures from one r²SCAN trajectory for each member, counted from the slab at rest and the projectile far away. All the methods share those structures, and what an impact leaves is partly chance, so their agreement doesn't make a jump between members a trend. No such energy has been checked against a measurement. The periodic cells are small, which can change what leaves and the damage. Such cells were tested against much larger ones with Ar, on a learned potential. Where either cell lost an atom off its top, both lost as many in about 70%. The counts of broken bonds differed by 28% of their mean. Bonds are judged by distance."], "members": [{"member": "15 eV", "note": "Its own record lists a doubt.", "r²SCAN": 1.35, "r²SCAN+rVV10": 1.35, "PBEsol": 1.32, "RPBE": 1.3}, {"member": "25 eV", "note": "Its own record lists a doubt.", "r²SCAN": 0.98, "r²SCAN+rVV10": 1.27, "PBEsol": 0.92, "RPBE": -0.29}, {"member": "35 eV", "note": "Its own record lists a doubt.", "r²SCAN": 8.08, "r²SCAN+rVV10": 8.22, "PBEsol": 8.38, "RPBE": 7.43}, {"member": "50 eV", "r²SCAN": 7.86, "r²SCAN+rVV10": 7.97, "PBEsol": 7.97, "RPBE": 7.3}, {"member": "75 eV", "note": "Its own record lists a doubt.", "r²SCAN": 8.16, "r²SCAN+rVV10": 8.78, "PBEsol": 8.19, "RPBE": 5.35}], "agreement": {"margin": 0.3, "all methods": {"on_each_member's_sign": {"agree": 4, "disagree": 0, "too_close_to_tell": 1}, "on_each_pair's_order": {"agree": 6, "disagree": 2, "too_close_to_tell": 2}}, "r²SCAN+rVV10 against r²SCAN": {"on_each_member's_sign": {"agree": 5, "disagree": 0}, "on_each_pair's_order": {"agree": 6, "disagree": 0, "too_close_to_tell": 4}, "mean_difference": 0.232, "mean_absolute_difference_as_percent_of_the_mean_size": 4.4, "mean_absolute_difference_in_changes_between_members_as_percent_of_their_mean_size": 6.7}, "PBEsol against r²SCAN": {"on_each_member's_sign": {"agree": 5, "disagree": 0}, "on_each_pair's_order": {"agree": 7, "disagree": 0, "too_close_to_tell": 3}, "mean_difference": 0.07, "mean_absolute_difference_as_percent_of_the_mean_size": 2.0, "mean_absolute_difference_in_changes_between_members_as_percent_of_their_mean_size": 4.1}, "RPBE against r²SCAN": {"on_each_member's_sign": {"agree": 4, "disagree": 0, "too_close_to_tell": 1}, "on_each_pair's_order": {"agree": 7, "disagree": 0, "too_close_to_tell": 3}, "mean_difference": -1.07, "mean_absolute_difference_as_percent_of_the_mean_size": 20.2, "mean_absolute_difference_in_changes_between_members_as_percent_of_their_mean_size": 29.5}}}]}